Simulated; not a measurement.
{"formula": "Sc3Ir2Ag", "space_group": "P4/mmm", "property": "Bader charges", "method": {"name": "r²SCAN, with Bader's analysis of the density", "program": "our DFT code", "known_error": "In our tests on over 100 crystals, our DFT code's and VASP's mean charges of an element differed by 0.01 e in the median, and by about 0.3 e at most, in perchlorates, where our DFT code's match a calculation with all the electrons."}, "notes": ["Sites are numbered by element in the order of the structure's list, and are given only where an element's atoms differ by 0.05 e or more.", "A Bader charge is not an oxidation state: in a salt it's usually smaller, and in an alloy it also counts how the atoms share the space.", "Our own script averages the atoms' charges, and gives any maximum of the density on a bond between two like atoms of a non-metal or metalloid to those atoms.", "Electrons between the atoms, as in an electride, count as an atom's unless the density has a maximum there.", "The values leave out spin–orbit coupling."], "values": {"mean_charges_e": {"Sc": 1.6, "Ir": -1.84, "Ag": -1.13}, "charges_of_unlike_sites_e": {"Sc1": 1.64, "Sc2": 1.59}, "mean_basin_volumes_Å3": {"Sc": 10.3, "Ir": 25.1, "Ag": 25.2}}, "structure": {"cell": {"a": 3.172, "c": 10.565}, "sites": [["Sc", "1a", 0, 0, 0], ["Sc", "2g", 0, 0, 0.3119], ["Ir", "2h", 0.5, 0.5, 0.1597], ["Ag", "1d", 0.5, 0.5, 0.5]], "relaxed_in": "r²SCAN", "starting_structure": "a guess, made by putting other elements into another crystal's structure, and relaxing or resizing it with learned potentials"}, "ground_state": {"method": "r²SCAN", "program": "our DFT code", "energy_above_hull_meV_per_atom": 0, "magnetic_order": "none"}, "run_times": {"this_property": ["Our DFT code, r²SCAN single point with Bader charges (6 atoms, 864 k-points): 14 s on 4 vCPUs (AMD EPYC)."]}}